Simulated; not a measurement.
{"material": "Pbam PbZrO₃(001) on I4₁/a BaWO₄(001)", "family": "junctions of semiconductors and insulators", "design": {"substrate": "BaWO4", "film": "PbZrO3", "fit": 1}, "method": "One abrupt interface between two stoichiometric slabs in vacuum, at 0 K, with the film strained to the substrate. Indices are on the axes of each space group's standard setting. Each crystal was relaxed beforehand in r²SCAN+rVV10 in VASP. The learned potential PET-MAD ranked its faces and endings, and with D3 chose the arrangement, and but for magnetic metals and some other magnets set the film's thinning and inner displacements and each slab's far face, which DFT holds as they are. r²SCAN+rVV10 in our DFT code (PAW, 480 eV, dipole correction) relaxed up to 6 Å on each side of the interface, and the same atoms of each slab alone, for up to three pairs of endings. The values are those of the pair with the highest work of separation less the cost of its two cuts, which is the potential's less what the bare slabs gain in DFT. Band edges are those of the unstrained bulk crystals in HSE06, plus any spin–orbit shift from r²SCAN in VASP, lined up by the atoms' potentials in each slab's middle, and followed to the interface along any field there.", "check_against_measurements": {"summary": "The valence offsets were compared with published measurements on 103 pairs, whatever face was measured, and the conduction offsets on 40, many of them derived from measured gaps. They were 0.91 and 0.93 eV off (root mean square). Half of the valence offsets were within 0.38 eV, but 19 missed by over 1 eV, and the worst by 3.9 eV. Sorted afterwards, those with a face that is said to be made neutral by a partly filled plane, or with a warning of a field, did no better than predicting no change, and those with a gap of over 6 eV were about 1.2 eV off. The work and the dipole are unchecked. About a fifth of the library was added after this comparison: most of its magnets, ordered alloys and semimetals, every crystal of over 24 atoms, and those with Pr, Nd or a noble gas.", "properties": {"valence offset": {"bar": "missed, with a mean error in a change of 0.92 eV, against a bar of 0.35 and 1.76 for predicting no change", "least_change_taken_as_resolved": "0.95 eV"}, "conduction offset": {"bar": "missed, with a mean error in a change of 0.70 eV, against a bar of 0.35 and 1.42 for predicting no change", "least_change_taken_as_resolved": "0.95 eV"}}}, "known_limit": "Our DFT code often warns that a k-mesh, which is shifted off Γ, lacks the crystal's symmetry. For 107 bulk crystals with that warning, the HSE06 gaps were within 0.1 eV of VASP's. Its effect on the slabs is untested.", "warnings": ["Only those faces of PbZrO₃ that have small cells were tried, so it may have one of lower energy.", "Nothing tests how far the two crystals would react in time, or whether this interface could be grown. Other faces, endings or oxygen contents can give very different values."], "substrate": {"formula": "BaWO4", "space_group": "I4_1/a", "lattice_lengths_A": [5.609, 5.609, 12.56], "face": "(001)", "cells_in_the_ending": 1, "outer_planes_before_relaxing": "O₂, BaW at 1.0 Å, O₂ at 2.0 Å", "on_the_relaxed_bare_face": "each element's outermost atom lies at a depth of 0.0 Å for O, 0.9 Å for Ba and 1.0 Å for W", "hse06_gap_eV": 6.22, "r2scan_rvv10_gap_without_spin_orbit_coupling_eV": 5.19, "spin_orbit_coupling_included": true, "bare_ionisation_energy_eV": 8.03, "bare_electron_affinity_eV": 1.81}, "film": {"formula": "PbZrO3", "space_group": "Pbam", "lattice_lengths_A": [5.88, 11.804, 8.193], "face": "(001)", "cells_in_the_ending": 1, "outer_planes_before_relaxing": "O₄, Zr₄O₄ at 0.5 Å, Pb₄O₄ at 2.4 Å", "on_the_relaxed_bare_face": "each element's outermost atom lies at a depth of 0.0 Å for O, 0.8 Å for Zr and 2.7 Å for Pb", "note": "The lattice lengths are the unstrained crystal's, and the bare levels the strained film's.", "hse06_gap_eV": 3.53, "r2scan_rvv10_gap_without_spin_orbit_coupling_eV": 3.12, "spin_orbit_coupling_included": true, "bare_ionisation_energy_eV": 6.28, "bare_electron_affinity_eV": 2.75}, "fit": "1 cell of PbZrO₃(001) on 2 of BaWO₄(001), with [100] along [100], in 62.9 Å² and 192 atoms; the film is strained by −4.6% and −5.0% in the plane and +4.2% along its normal", "values": {"valence_offset_eV": 2.28, "conduction_offset_eV": -0.4, "work_of_separation_J_per_m2": 1.34, "shortest_distance_across_A": 2.3, "interface_dipole_eV": 0.54, "alignment": "straddling (type I), with the lower conduction edge in PbZrO₃ and the higher valence edge in PbZrO₃"}, "standard_errors": {"work_of_separation_J_per_m2": 0.01, "valence_offset_eV": 0.01, "conduction_offset_eV": 0.01, "interface_dipole_eV": 0.01}, "definitions": {"valence_offset_eV": "The film's valence edge less the substrate's.", "conduction_offset_eV": "The film's conduction edge less the substrate's.", "work_of_separation_J_per_m2": "The energy to part the interface into two relaxed slabs, with the film still strained.", "shortest_distance_across_A": "The shortest distance between an atom of the substrate and one of the film.", "interface_dipole_eV": "How far joining raises the film's levels against the substrate's, from where a common vacuum level puts them.", "standard_errors": "Rough allowances for tied endings, a field in a slab, charge in r²SCAN's bands or a semimetal's gap on the k-mesh. They aren't statistical, and leave out the method's own error."}, "search": ["the learned potential PET-MAD, with D3's dispersion, relaxed 32 placings of 3 pairs of endings, and has a work of separation of 1.43 J/m² for this one", "BaWO₄ ends, before relaxing and in one cell of its face, in O₂, BaW at 1.0 Å, O₂ at 2.0 Å", "PbZrO₃ ends, before relaxing and in one cell of its face, in O₄, Zr₄O₄ at 0.5 Å, Pb₄O₄ at 2.4 Å"], "other_endings": ["in the same DFT with PbZrO₃ ending in Zr₄O₄, O₄ at 0.5 Å, Pb₄O₄ at 2.3 Å, which ranks 0.01 J/m² behind: valence offset +2.26 eV, conduction offset −0.42 eV, dipole +0.56 eV and work of separation 1.36 J/m², with a bare ionisation energy of 6.33 eV for PbZrO₃ and Zr–O nearest across (its joined cell's furthest atom, of O, moved 0.81 Å)", "in the same DFT with PbZrO₃ ending in Pb₄O₄, Zr₄O₄ at 1.9 Å, O₄ at 2.3 Å, which ranks 0.93 J/m² behind: valence offset +2.50 eV, conduction offset −0.18 eV, dipole −0.41 eV and work of separation 0.46 J/m², with a bare ionisation energy of 5.11 eV for PbZrO₃ and Pb–O nearest across (its joined cell's furthest atom, of O, moved 0.37 Å; less sure, for a field in a slab)", "another pair of endings ties with the first, in this ranking or in the potential's alone, so its values could have come first"], "bonding": "shortest distance across 2.30 Å (Zr–O, the film's atom first); contacts within 1.17 times their covalent radii and 0.7 Å of both atoms' shortest: Zr–O 6.4 per nm² at 2.30–2.35 Å, O–Ba 4.8 per nm² at 2.57–2.87 Å", "structure": {"cell_A": [[5.609, 0.0, 0.0], [0.0, 11.218, 0.0], [0.0, 0.0, 57.6]], "symbols": "O O Ba W O O O O Ba W O O O O Ba W O O O O Ba W O O O O Ba W O O O O Ba W O O O O Ba W O O O O Ba W O O O O Ba W O O O O Ba W O O O O Ba W O O O O Ba W O O Pb Pb Pb Pb O O O O O O O O Zr Zr Zr Zr O O O O Pb Pb Pb Pb O O O O O O O O Zr Zr Zr Zr O O O O Pb Pb Pb Pb O O O O O O O O Zr Zr Zr Zr O O O O Pb Pb Pb Pb O O O O O O O O Zr Zr Zr Zr O O O O Pb Pb Pb Pb O O O O O O O O Zr Zr Zr Zr O O O O Pb Pb Pb Pb O O O O O O O O Zr Zr Zr Zr O O O O", "substrate_atoms": 72, "positions_from_the_learned_potential_A": [[1.21, 3.6, 7.1], [4.38, 2.01, 7.1], [2.81, 11.22, 8.02], [5.61, 2.8, 8.1], [4.8, 4.11, 9.05], [0.81, 1.49, 9.03], [3.53, 1.51, 10.17], [2.08, 4.1, 10.17], [0.0, 0.0, 11.16], [2.81, 2.8, 11.16], [1.51, 2.09, 12.16], [4.1, 3.52, 12.16], [4.1, 0.72, 13.3], [1.51, 4.89, 13.3], [0.0, 2.8, 14.3], [2.8, 0.0, 14.3], [2.09, 1.3, 15.3], [3.52, 4.31, 15.3], [0.72, 4.31, 16.44], [4.89, 1.3, 16.44], [2.8, 2.8, 17.44], [0.0, 0.0, 17.44], [4.31, 4.89, 18.44], [1.3, 0.72, 18.44], [1.3, 3.52, 19.58], [4.31, 2.09, 19.58], [2.83, 0.01, 20.54], [0.01, 2.78, 20.57], [4.83, 4.02, 21.59], [0.68, 1.46, 21.57], [3.43, 1.4, 22.94], [1.98, 3.95, 22.41], [0.06, 11.13, 23.8], [2.62, 2.82, 23.61], [1.18, 2.35, 24.56], [3.71, 3.82, 24.62], [1.21, 9.21, 7.1], [4.38, 7.62, 7.1], [2.81, 5.61, 8.02], [5.61, 8.41, 8.1], [4.8, 9.71, 9.05], [0.81, 7.1, 9.03], [3.53, 7.12, 10.17], [2.08, 9.71, 10.17], [0.0, 5.61, 11.16], [2.81, 8.41, 11.16], [1.51, 7.7, 12.16], [4.1, 9.13, 12.16], [4.1, 6.33, 13.3], [1.51, 10.5, 13.3], [0.0, 8.41, 14.3], [2.8, 5.61, 14.3], [2.09, 6.9, 15.3], [3.52, 9.92, 15.3], [0.72, 9.92, 16.44], [4.89, 6.9, 16.44], [2.8, 8.41, 17.44], [0.0, 5.61, 17.44], [4.31, 10.5, 18.44], [1.3, 6.33, 18.44], [1.3, 9.13, 19.58], [4.31, 7.7, 19.58], [2.83, 5.63, 20.51], [0.0, 8.4, 20.57], [4.86, 9.64, 21.61], [0.69, 7.08, 21.57], [3.46, 7.02, 22.89], [2.01, 9.59, 22.55], [0.04, 5.49, 23.7], [2.68, 8.4, 23.68], [1.28, 7.83, 24.65], [3.81, 9.31, 24.72], [0.55, 4.38, 50.15], [4.19, 7.43, 50.5], [3.35, 1.93, 50.15], [1.39, 10.1, 50.5], [0.68, 8.07, 49.94], [3.8, 4.12, 50.1], [3.48, 9.46, 49.95], [1.0, 2.2, 50.11], [4.6, 6.37, 48.53], [1.8, 11.16, 48.53], [4.64, 0.66, 48.23], [1.83, 5.65, 48.23], [3.59, 10.15, 47.96], [0.78, 1.71, 48.07], [3.58, 4.61, 48.07], [0.78, 7.39, 47.96], [5.01, 8.86, 47.4], [5.46, 3.58, 47.98], [2.66, 2.73, 47.98], [2.21, 8.67, 47.4], [0.76, 4.52, 45.91], [3.72, 7.37, 45.88], [3.57, 1.8, 45.91], [0.91, 10.18, 45.88], [0.54, 6.9, 45.86], [3.87, 4.78, 45.95], [3.34, 10.63, 45.86], [1.07, 1.53, 45.96], [5.32, 3.39, 44.03], [4.76, 8.55, 44.05], [1.95, 8.98, 44.04], [2.52, 2.93, 44.04], [0.84, 1.77, 43.75], [3.62, 10.16, 43.74], [0.81, 7.37, 43.75], [3.64, 4.55, 43.75], [5.03, 0.36, 43.65], [2.21, 5.94, 43.64], [5.02, 5.97, 43.24], [2.22, 0.35, 43.24], [0.68, 4.61, 41.63], [3.77, 7.33, 41.62], [3.49, 1.71, 41.63], [0.96, 10.21, 41.62], [0.77, 7.73, 41.63], [3.68, 4.2, 41.63], [3.58, 9.81, 41.63], [0.88, 2.12, 41.63], [5.02, 5.97, 40.02], [2.23, 0.35, 40.02], [5.04, 0.35, 39.62], [2.21, 5.95, 39.61], [3.62, 10.16, 39.5], [0.84, 1.77, 39.5], [3.64, 4.55, 39.5], [0.81, 7.37, 39.5], [4.74, 8.54, 39.21], [5.32, 3.39, 39.22], [2.52, 2.93, 39.22], [1.94, 8.99, 39.22], [0.74, 4.56, 37.36], [3.72, 7.37, 37.35], [3.54, 1.76, 37.36], [0.91, 10.17, 37.36], [0.53, 7.02, 37.36], [3.92, 4.9, 37.36], [3.34, 10.51, 37.36], [1.12, 1.42, 37.36], [5.32, 3.39, 35.49], [4.76, 8.55, 35.51], [1.95, 8.98, 35.51], [2.52, 2.93, 35.5], [0.84, 1.77, 35.21], [3.62, 10.16, 35.21], [0.81, 7.37, 35.21], [3.64, 4.55, 35.21], [5.03, 0.36, 35.11], [2.21, 5.94, 35.1], [5.02, 5.97, 34.7], [2.22, 0.35, 34.7], [0.68, 4.61, 33.09], [3.77, 7.33, 33.09], [3.49, 1.71, 33.09], [0.96, 10.21, 33.08], [0.77, 7.73, 33.09], [3.68, 4.2, 33.09], [3.58, 9.81, 33.09], [0.88, 2.12, 33.09], [5.02, 5.97, 31.48], [2.23, 0.35, 31.48], [5.05, 0.36, 31.17], [2.23, 5.93, 31.17], [3.62, 10.2, 30.95], [0.86, 1.78, 30.95], [3.67, 4.54, 30.95], [0.82, 7.34, 30.96], [4.86, 8.65, 30.59], [5.38, 3.43, 30.77], [2.59, 2.87, 30.71], [2.06, 8.89, 30.58], [0.9, 4.49, 28.73], [3.65, 7.47, 28.8], [3.72, 1.87, 28.79], [0.83, 10.07, 28.8], [0.6, 6.91, 28.85], [3.87, 4.83, 28.82], [3.43, 10.66, 28.82], [1.0, 1.44, 28.82], [5.35, 3.38, 26.98], [4.97, 8.81, 27.25], [2.18, 8.71, 27.25], [2.55, 2.89, 27.05], [0.9, 1.71, 26.78], [3.54, 10.26, 26.78], [0.75, 7.31, 26.81], [3.68, 4.6, 26.76], [4.84, 0.53, 26.34], [1.96, 5.69, 26.63], [4.81, 6.17, 26.08], [1.94, 0.07, 26.1]], "relaxed_positions_A": [[1.21, 3.6, 7.1], [4.38, 2.01, 7.1], [2.81, 11.22, 8.02], [5.61, 2.8, 8.1], [4.8, 4.11, 9.05], [0.81, 1.49, 9.03], [3.53, 1.51, 10.17], [2.08, 4.1, 10.17], [0.0, 0.0, 11.16], [2.81, 2.8, 11.16], [1.51, 2.09, 12.16], [4.1, 3.52, 12.16], [4.1, 0.72, 13.3], [1.51, 4.89, 13.3], [0.0, 2.8, 14.3], [2.8, 0.0, 14.3], [2.09, 1.3, 15.3], [3.52, 4.31, 15.3], [0.72, 4.31, 16.44], [4.89, 1.3, 16.44], [2.8, 2.8, 17.44], [0.0, 0.0, 17.44], [4.31, 4.89, 18.44], [1.3, 0.72, 18.44], [1.3, 3.52, 19.58], [4.31, 2.09, 19.58], [2.83, 0.0, 20.58], [0.01, 2.78, 20.58], [4.83, 4.01, 21.6], [0.67, 1.43, 21.55], [3.43, 1.37, 22.94], [1.97, 3.9, 22.36], [0.08, 11.1, 23.85], [2.61, 2.81, 23.6], [1.16, 2.36, 24.53], [3.68, 3.83, 24.59], [1.21, 9.21, 7.1], [4.38, 7.62, 7.1], [2.81, 5.61, 8.02], [5.61, 8.41, 8.1], [4.8, 9.71, 9.05], [0.81, 7.1, 9.03], [3.53, 7.12, 10.17], [2.08, 9.71, 10.17], [0.0, 5.61, 11.16], [2.81, 8.41, 11.16], [1.51, 7.7, 12.16], [4.1, 9.13, 12.16], [4.1, 6.33, 13.3], [1.51, 10.5, 13.3], [0.0, 8.41, 14.3], [2.8, 5.61, 14.3], [2.09, 6.9, 15.3], [3.52, 9.92, 15.3], [0.72, 9.92, 16.44], [4.89, 6.9, 16.44], [2.8, 8.41, 17.44], [0.0, 5.61, 17.44], [4.31, 10.5, 18.44], [1.3, 6.33, 18.44], [1.3, 9.13, 19.58], [4.31, 7.7, 19.58], [2.83, 5.62, 20.55], [0.01, 8.39, 20.58], [4.86, 9.62, 21.62], [0.68, 7.05, 21.55], [3.47, 6.99, 22.89], [2.0, 9.54, 22.51], [0.07, 5.46, 23.76], [2.67, 8.38, 23.67], [1.26, 7.83, 24.62], [3.79, 9.31, 24.69], [0.53, 4.39, 50.14], [4.17, 7.44, 50.5], [3.33, 1.95, 50.14], [1.37, 10.12, 50.5], [0.66, 8.09, 49.94], [3.78, 4.13, 50.1], [3.46, 9.47, 49.94], [0.98, 2.21, 50.1], [4.58, 6.38, 48.52], [1.78, 11.18, 48.52], [4.62, 0.68, 48.23], [1.81, 5.66, 48.22], [3.57, 10.16, 47.96], [0.76, 1.72, 48.07], [3.56, 4.62, 48.06], [0.76, 7.4, 47.95], [4.99, 8.87, 47.39], [5.44, 3.59, 47.97], [2.64, 2.75, 47.97], [2.19, 8.68, 47.39], [0.74, 4.53, 45.9], [3.7, 7.38, 45.87], [3.55, 1.81, 45.9], [0.89, 10.19, 45.87], [0.52, 6.91, 45.85], [3.85, 4.79, 45.95], [3.32, 10.64, 45.85], [1.05, 1.54, 45.95], [5.31, 3.4, 44.02], [4.74, 8.57, 44.04], [1.93, 8.99, 44.04], [2.5, 2.94, 44.03], [0.82, 1.78, 43.74], [3.6, 10.17, 43.74], [0.79, 7.39, 43.74], [3.62, 4.56, 43.74], [5.01, 0.37, 43.64], [2.19, 5.95, 43.63], [5.0, 5.99, 43.23], [2.2, 0.36, 43.23], [0.66, 4.62, 41.62], [3.75, 7.34, 41.62], [3.47, 1.73, 41.62], [0.94, 10.22, 41.61], [0.75, 7.74, 41.62], [3.66, 4.21, 41.62], [3.56, 9.82, 41.62], [0.86, 2.14, 41.62], [5.0, 5.98, 40.01], [2.21, 0.36, 40.01], [5.02, 0.36, 39.61], [2.19, 5.96, 39.6], [3.6, 10.17, 39.49], [0.82, 1.78, 39.49], [3.63, 4.56, 39.5], [0.79, 7.39, 39.49], [4.72, 8.55, 39.2], [5.3, 3.4, 39.21], [2.5, 2.94, 39.22], [1.92, 9.0, 39.21], [0.72, 4.57, 37.35], [3.7, 7.38, 37.35], [3.53, 1.77, 37.35], [0.9, 10.18, 37.35], [0.51, 7.03, 37.35], [3.9, 4.91, 37.35], [3.32, 10.53, 37.35], [1.1, 1.43, 37.35], [5.31, 3.4, 35.49], [4.74, 8.57, 35.5], [1.93, 8.99, 35.5], [2.5, 2.94, 35.49], [0.82, 1.78, 35.2], [3.6, 10.17, 35.2], [0.79, 7.39, 35.2], [3.62, 4.56, 35.2], [5.01, 0.37, 35.1], [2.19, 5.95, 35.09], [5.0, 5.99, 34.69], [2.2, 0.36, 34.69], [0.66, 4.62, 33.08], [3.75, 7.34, 33.08], [3.47, 1.73, 33.08], [0.94, 10.22, 33.08], [0.75, 7.74, 33.08], [3.66, 4.21, 33.08], [3.56, 9.82, 33.08], [0.86, 2.14, 33.08], [5.0, 5.98, 31.47], [2.21, 0.36, 31.47], [5.03, 0.37, 31.11], [2.21, 5.96, 31.11], [3.6, 10.2, 30.96], [0.84, 1.79, 30.95], [3.64, 4.55, 30.95], [0.79, 7.36, 30.97], [4.84, 8.66, 30.56], [5.36, 3.44, 30.74], [2.56, 2.89, 30.68], [2.04, 8.9, 30.55], [0.87, 4.5, 28.72], [3.61, 7.47, 28.8], [3.7, 1.88, 28.79], [0.79, 10.08, 28.8], [0.57, 6.91, 28.83], [3.85, 4.85, 28.8], [3.39, 10.67, 28.81], [0.99, 1.45, 28.8], [5.33, 3.4, 26.94], [4.94, 8.82, 27.23], [2.15, 8.72, 27.22], [2.54, 2.9, 27.02], [0.88, 1.72, 26.77], [3.5, 10.28, 26.78], [0.72, 7.33, 26.81], [3.65, 4.61, 26.75], [4.82, 0.53, 26.31], [1.92, 5.69, 26.59], [4.77, 6.18, 26.05], [1.91, 0.08, 26.05]], "largest_force_eV_per_A": 0.063}, "notes_on_the_results": {"warnings": ["In the slab of PbZrO₃, the elements' potentials have shifted from the bulk's by amounts that differ by 0.47 eV, and their mean places its edges."]}, "run_times": ["structure search with the learned potential PET-MAD and D3 (192 atoms): 793 s on 16 vCPUs (AMD EPYC).", "r²SCAN+rVV10 potentials and edges of a bulk crystal in our DFT code, 2 runs (12 to 40 atoms): 6 to 16 s each on 16 vCPUs (AMD EPYC, Intel Xeon).", "HSE06 band edges of a bulk crystal in our DFT code (12 atoms): 25 s on 16 vCPUs (Intel Xeon).", "HSE06 band edges of a bulk crystal in our DFT code (40 atoms): 50 s on 60 vCPUs (AMD EPYC).", "r²SCAN+rVV10 relaxation of a slab in our DFT code, 7 runs (72 to 192 atoms): 109 to 1,816 s each on 16 vCPUs (AMD EPYC, Intel Xeon).", "r²SCAN+rVV10 single point of a slab in our DFT code, 7 runs (72 to 192 atoms): 24 to 290 s each on 16 vCPUs (AMD EPYC, Intel Xeon)."]}